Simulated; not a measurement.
{"formula": "CsHS6", "space_group": "P-1", "property": "Bader charges", "method": {"name": "r²SCAN+rVV10, with Bader's analysis of the density", "program": "our DFT code", "known_error": "In our tests on over 100 crystals, our DFT code's and VASP's mean charges of an element differed by 0.01 e in the median, and by about 0.3 e at most, in perchlorates, where our DFT code's match a calculation with all the electrons."}, "notes": ["Sites are numbered by element in the order of the structure's list, and are given only where an element's atoms differ by 0.05 e or more.", "A Bader charge is not an oxidation state: in a salt it's usually smaller, and in an alloy it also counts how the atoms share the space.", "Our own script averages the atoms' charges, and gives any maximum of the density on a bond between two like atoms of a non-metal or metalloid to those atoms.", "The remaining notes are on the crystal's structure and ground state.", "The gap in r²SCAN+rVV10 is typically 20 to 30% too narrow, by our tests."], "values": {"mean_charges_e": {"Cs": 0.84, "H": 0.18, "S": -0.17}, "charges_of_unlike_sites_e": {"S1": -0.1, "S2": -0.49, "S3": -0.07, "S4": -0.25, "S5": -0.07, "S6": -0.07, "S7": -0.29, "S8": -0.05, "S9": -0.1, "S10": -0.08, "S11": -0.03, "S12": -0.46}, "mean_basin_volumes_Å3": {"Cs": 37.0, "H": 4.0, "S": 25.7}}, "structure": {"cell": {"a": 7.037, "b": 10.805, "c": 10.786, "alpha": 75.54, "beta": 87.93, "gamma": 79.79}, "sites": [["Cs", "2i", 0.1792, 0.2986, 0.4056], ["Cs", "2i", 0.3216, 0.6703, 0.0672], ["H", "2i", 0.1661, 0.3953, 0.8677], ["H", "2i", 0.3369, 0.6016, 0.5705], ["S", "2i", 0.0942, 0.2123, 0.7559], ["S", "2i", 0.1475, 0.3728, 0.0577], ["S", "2i", 0.1852, 0.0615, 0.0586], ["S", "2i", 0.1956, 0.3863, 0.7372], ["S", "2i", 0.2114, 0.9314, 0.4225], ["S", "2i", 0.2069, 0.7936, 0.7336], ["S", "2i", 0.2826, 0.6185, 0.4379], ["S", "2i", 0.2841, 0.0684, 0.8724], ["S", "2i", 0.3109, 0.1925, 0.1214], ["S", "2i", 0.3237, 0.9306, 0.6], ["S", "2i", 0.3911, 0.7857, 0.3631], ["S", "2i", 0.3776, 0.6176, 0.7429]], "relaxed_in": "r²SCAN+rVV10", "starting_structure": "a guess, made by putting other elements into another crystal's structure, and relaxing or resizing it with learned potentials"}, "ground_state": {"method": "r²SCAN+rVV10", "program": "our DFT code", "energy_above_hull_meV_per_atom": 0, "magnetic_order": "none"}, "run_times": {"this_property": ["Our DFT code, r²SCAN+rVV10 single point with Bader charges (32 atoms, 60 k-points): 37 s on 16 vCPUs (Intel Xeon)."]}}